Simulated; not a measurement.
{"property": "nucleation of a metal on a surface: a small cluster, flat against heaped", "metal": "Mn", "atoms": 4, "substrate": "monolayer h-BN", "series": ["Mn clusters on monolayer h-BN, by the number of atoms", "Clusters of 4 atoms on monolayer h-BN, by the metal", "Clusters of 4 Mn atoms, by the substrate"], "slab": "It's one free-standing layer. Its cell has 50 atoms.", "method": "Plane-wave PAW DFT, with a dipole correction, a 2×2 k-mesh and 0.03 eV of Gaussian smearing, from which the energies are extrapolated to none. r²SCAN+rVV10 (cutoff 510 eV) chose the structures. PBEsol (510 eV) and rev-vdW-DF2 (510 eV) relaxed those again wherever they give a value, with no wider search. Each of these has its own lattice constant. HSE06+D3(BJ) (510 eV) gives single points on r²SCAN+rVV10's structures. In the DFT code each final energy had a search for lower electronic states with collinear spins, which doesn't try every magnetic order. There is no spin–orbit, zero-point or thermal term, and no vibrations were calculated. The free atom is in each method's lowest state, which needn't be the real atom's.", "search": "The learned potentials PET-MAD-S v1.6.0 and PET-OMat-S v1.0.0 (with D3) and a third one relaxed 450 random, grown and altered starts, and any that split or came within 4.3 Å of its periodic image was dropped. r²SCAN+rVV10 at 450 eV on a 1×1 k-mesh shifted off Γ began to relax 17 of their low structures, and went on with 8, of which 3 had the full settings. A potential also chose some of the relaxations' steps, but every structure here ends on DFT's own forces (at most 0.06 eV/Å, or 0.08 in the other relaxed methods).", "definitions": "A cluster is heaped if an atom sits on top of others, or stands over 1.2 Å above one and clearly further from the slab, so an upright one counts. Any other is called flat, and can be tilted, puckered or even three-dimensional. Either may be a saddle. One under which a bond of the slab has parted counts apart, as reacted. Reactions, alloying and defects weren't searched for. But for their difference, the energies are of the lower of flat and heaped, and a positive binding is a gain.", "known_errors": "This method missed our own marks against measurements. In r²SCAN+rVV10, dimers' binding on metals had a median error of 47% (0.09 eV; always guessing the measured median gives 34%), too strong in 6 of 14, with the right sign in 10 of 11 changes over 0.1 eV. Lone atoms' binding, nearly all on metals, had a median error of 26% (0.53 eV; always guessing the measured median gives 15%), too strong in 21 of 26, with the right sign in 48 of 62 changes over 0.1 eV. Whether the flat cluster of six is the lower gave the observed wetting in 50 of 59 pairs, and wrongly said 'wets' in 9 and 'does not wet' in 0, while guessing that metals alone are wetted gets 50. No nitride, silica or passivated face was among these. A search of twice the effort from another seed, on 25 random pairs of this sort, ended over 0.1 eV lower for 8 of 129 structures and as much higher for 1 (by at most 1.2 eV, or 11% of that one's binding against free atoms). It found 6 forms that the first hadn't, and missed 3. With a denser mesh (and a metal one layer thicker) or a wider sheet, the binding per atom of 12 clusters of four against free atoms moved by at most 0.09 eV (2%). Heaped less flat moved by at most 0.11 eV (10% of its mean size), but for one case whose new search missed the lowest heap, by 2.0 eV.", "energies_eV": {"heaped less flat, for the whole cluster (positive if flat is lower)": {"r²SCAN+rVV10": -0.69, "PBEsol": 0.48, "rev-vdW-DF2": 0.03, "HSE06+D3(BJ)": -0.73}, "binding per atom, against lone adatoms": {"r²SCAN+rVV10": 1.02, "PBEsol": 1.38, "rev-vdW-DF2": 0.95, "HSE06+D3(BJ)": 0.55}, "binding of the last atom, against a lone adatom": {"r²SCAN+rVV10": 2.01, "PBEsol": 2.4, "rev-vdW-DF2": 1.76}, "binding per atom, against free atoms": {"r²SCAN+rVV10": 1.18, "PBEsol": 1.46, "rev-vdW-DF2": 1.11, "HSE06+D3(BJ)": 0.87}, "binding against two clusters, of 2 and 2 atoms": {"r²SCAN+rVV10": 2.63, "PBEsol": 2.47, "rev-vdW-DF2": 2.31, "HSE06+D3(BJ)": 2.82}}, "agreement_on_the_sign": {"heaped less flat, for the whole cluster (positive if flat is lower)": "the methods disagree", "binding per atom, against lone adatoms": "all 4 methods agree"}, "changes_of_form": ["Of the flat structures that r²SCAN+rVV10 followed, 4 became heaped. So the one that is given may be barely stable, or a saddle.", "The methods' values for the flat cluster are of unlike magnetic states, whose atoms' moments sum to 19.7 μB in r²SCAN+rVV10, 15.6 μB in PBEsol, 7.9 μB in rev-vdW-DF2 and 19.8 μB in HSE06+D3(BJ)."], "structures_in_r²SCAN+rVV10": {"surface_cell_ang": [[12.5, 0.0], [6.25, 10.82]], "flat": {"shape": "planar", "raised_atoms": 0, "distances_between_neighbours_ang": [2.66, 2.76, 2.76, 2.76, 2.77], "each_atom's_nearest_in_the_slab_ang": ["N 3.09, B 3.31, B 3.43, B 3.53", "N 3.54", "N 3.41", "N 3.09, B 3.30, B 3.46, B 3.52"], "heights_over_the_clean_slab's_highest_atom_but_H_ang": [3.08, 3.5, 3.36, 3.09], "largest_move_of_a_slab_atom_but_H_ang": 0.05, "bader_charge_e": 0.15, "atoms'_Hirshfeld_moments_muB": [5.1, 4.7, 4.7, 5.1], "moment_of_the_cell_muB": 20.0, "highest_filled_and_lowest_empty_level_on_the_mesh_from_the_vacuum_eV": [-3.81, -3.08], "binding_within_the_cluster_lifted_off_and_frozen_eV": 3.4, "binding_of_that_frozen_cluster_to_the_slab_eV": 0.64, "distance_to_its_periodic_image_ang": 8.4, "atoms_from_its_middle_ang": ["Mn 0.19 2.39 -0.18", "Mn 1.32 -0.10 0.24", "Mn -1.33 0.10 0.11", "Mn -0.18 -2.39 -0.17"], "nearest_slab_atoms_ang": ["N 0.04 -2.18 -3.25", "N 0.04 2.15 -3.26", "B -1.21 -2.90 -3.27", "B 0.04 3.60 -3.26", "N -1.21 -0.02 -3.30", "B 1.30 1.42 -3.28", "B 1.30 -2.90 -3.25", "B 0.04 -0.73 -3.27", "B -1.21 1.43 -3.27", "N 1.30 -0.02 -3.30"]}, "heaped": {"shape": "three-dimensional", "raised_atoms": 1, "distances_between_neighbours_ang": [2.74, 2.74, 2.74, 2.74, 2.74, 2.74], "each_atom's_nearest_in_the_slab_ang": ["N 5.77", "N 3.57", "N 3.59", "N 3.58"], "heights_over_the_clean_slab's_highest_atom_but_H_ang": [5.66, 3.42, 3.42, 3.42], "largest_move_of_a_slab_atom_but_H_ang": 0.11, "bader_charge_e": 0.1, "atoms'_Hirshfeld_moments_muB": [5.0, 4.9, 4.9, 4.9], "moment_of_the_cell_muB": 20.0, "highest_filled_and_lowest_empty_level_on_the_mesh_from_the_vacuum_eV": [-4.4, -3.23], "binding_within_the_cluster_lifted_off_and_frozen_eV": 4.28, "binding_of_that_frozen_cluster_to_the_slab_eV": 0.45, "distance_to_its_periodic_image_ang": 10.0, "atoms_from_its_middle_ang": ["Mn 0.00 0.00 1.68", "Mn -1.57 0.22 -0.56", "Mn 0.98 1.24 -0.56", "Mn 0.59 -1.47 -0.56"], "nearest_slab_atoms_ang": ["N -2.46 0.02 -4.01", "N 1.29 -2.14 -4.01", "N 1.29 2.19 -4.01", "B 0.04 1.46 -4.04", "B -1.21 -0.70 -4.04", "B 1.29 -0.70 -4.04", "B 0.04 -2.87 -4.00", "B -2.46 1.47 -4.00", "B 2.54 1.46 -4.00", "N 0.04 0.02 -4.09", "N -1.21 -2.14 -4.02", "N 2.54 0.02 -4.01", "N -1.21 2.19 -4.02"]}}, "states_in_HSE06+D3(BJ)": {"flat": {"moment_of_the_cell_muB": 20.0, "highest_filled_and_lowest_empty_level_on_the_mesh_from_the_vacuum_eV": [-3.86, -2.65]}, "heaped": {"moment_of_the_cell_muB": 20.0, "highest_filled_and_lowest_empty_level_on_the_mesh_from_the_vacuum_eV": [-4.55, -2.77]}, "clean slab": {"band_edges_from_the_vacuum_on_a_3x3_mesh_through_Gamma_eV": [-6.57, -0.9]}, "D3's_part_of_heaped_less_flat_which_can_jump_with_coordination_eV": 0.21}, "lone_adatom": {"binding_against_the_free_atom_eV": {"r²SCAN+rVV10": 0.17, "PBEsol": 0.08, "rev-vdW-DF2": 0.16, "HSE06+D3(BJ)": 0.32}, "in_r²SCAN+rVV10": {"each_atom's_nearest_in_the_slab_ang": ["B 3.67"], "heights_over_the_clean_slab's_highest_atom_but_H_ang": [3.43], "largest_move_of_a_slab_atom_but_H_ang": 0.02, "bader_charge_e": 0.05, "atoms'_Hirshfeld_moments_muB": [5.0], "moment_of_the_cell_muB": 5.0, "highest_filled_and_lowest_empty_level_on_the_mesh_from_the_vacuum_eV": [-4.49, -2.7]}}, "free_atom's_unpaired_electrons": {"r²SCAN+rVV10": 5.0, "PBEsol": 5.0, "rev-vdW-DF2": 5.0, "HSE06+D3(BJ)": 5.0}, "clean_slab_in_r²SCAN+rVV10": {"band_edges_from_the_vacuum_on_a_3x3_mesh_through_Gamma_eV": [-6.04, -0.84]}, "other_runs": "Those of the lone adatom, the clean slab and the other references are in this pair's record of two atoms, and each smaller cluster's in its own.", "run_times": ["relaxations with a learned potential, and not DFT, 5 runs (54 atoms): 1 to 19 s each on one shared H100.", "search for a cluster's structures on the learned potential PET-MAD-S v1.6.0 (54 atoms): 379 s on 8 vCPUs (AMD EPYC).", "search for a cluster's structures on the learned potential PET-OMat-S v1.0.0 (54 atoms): 241 s on 8 vCPUs (AMD EPYC).", "r²SCAN+rVV10 points of a first look at a cluster, in the DFT code, 3 runs (54 atoms): 69 to 230 s each on 8 vCPUs (AMD EPYC, Intel Xeon).", "r²SCAN+rVV10 points of a first look at a cluster (first steps chosen on PET-MAD-S v1.6.0, corrected to them), in the DFT code, 7 runs (54 atoms): 79 to 452 s each on 8 vCPUs (AMD EPYC, AMD EPYC 9755, Intel Xeon).", "r²SCAN+rVV10 points of a first look at a cluster (first steps chosen on PET-OMat-S v1.0.0, corrected to them), in the DFT code, 7 runs (54 atoms): 95 to 430 s each on 8 vCPUs (AMD EPYC, AMD EPYC 9755, Intel Xeon).", "r²SCAN+rVV10 points that relax a cluster (first steps chosen on PET-OMat-S v1.0.0, corrected to them), in the DFT code, 2 runs (54 atoms): 139 to 178 s each on 8 vCPUs (AMD EPYC, AMD EPYC 9755).", "r²SCAN+rVV10 points that relax a cluster (first steps chosen on PET-MAD-S v1.6.0, corrected to them), in the DFT code, 3 runs (54 atoms): 347 to 556 s each on 8 vCPUs (AMD EPYC, AMD EPYC 9755, Intel Xeon).", "r²SCAN+rVV10 points that relax a cluster, in the DFT code, 3 runs (54 atoms): 35 to 71 s each on 8 vCPUs (AMD EPYC, AMD EPYC 9755).", "r²SCAN+rVV10 points that relax a cluster, with the search for lower states, in the DFT code, 3 runs (54 atoms): 269 to 1,993 s each on 16 vCPUs (Intel Xeon, Intel Xeon 6975P-C).", "PBEsol points that relax a cluster, with the search for lower states, in the DFT code, 3 runs (54 atoms): 371 to 581 s each on 16 vCPUs (Intel Xeon).", "rev-vdW-DF2 points that relax a cluster, with the search for lower states, in the DFT code, 2 runs (54 atoms): 465 to 653 s each on 16 vCPUs (AMD EPYC 9755, Intel Xeon).", "HSE06+D3(BJ) single point of a cluster on its slab, with the search for lower states, in the DFT code, 2 runs (54 atoms): 958 to 1,219 s each on 32 vCPUs (AMD EPYC, Intel Xeon).", "r²SCAN+rVV10 single points of a cluster lifted off its slab, with the search for lower states, in the DFT code, 2 runs (4 atoms): 181 to 231 s each on 8 vCPUs (AMD EPYC 9755)."]}